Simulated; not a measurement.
{"formula": "InSiTe", "space_group": "R-3m", "property": "Seebeck coefficient against doping and temperature", "of": {"carriers": "holes"}, "method": {"name": "Boltzmann equation at a constant relaxation time, on r²SCAN's bands with spin–orbit coupling and without rVV10", "program": "The DFT code and BoltzTraP2 26.3.1", "known_error": "In our tests on 18 doped crystals with gaps under 1 eV in r²SCAN, it missed 76 measured coefficients by 24 μV/K in the median, and nine in ten by under 100."}, "notes": ["BoltzTraP2 interpolated the bands from 333 k-points that symmetry leaves distinct, and misses further points near the edges by about 1 meV.", "The undoped values hang on the gap, and the coefficient above all on the assumption that electrons and holes have the same relaxation time. At 300 K they hold only for a perfect crystal, since a real one's defects can outnumber so few carriers.", "Each mass is that of one parabolic band with as many holes and the same conductivity or Seebeck coefficient. Those are of the holes alone, and count the undoped crystal's own among them.", "The values without an axis are for grains of all orientations side by side.", "While one sign of carrier conducts, the coefficient depends on how the relaxation time changes with energy, and not on its length. The second set of values has scattering in proportion to the density of states, which in doped crystals missed measurements by more, nearly always falling short, and sometimes had the wrong sign.", "The highest power factor is sought among the dopings of 10¹⁷ to 10²¹ per cm³ that give the coefficient the carriers' own sign, and leave the Fermi level within 0.5 eV of the gap.", "Doping only moves the Fermi level in the static crystal's bands, which is crude at 10²¹ per cm³. Phonon drag and polarons are left out, and whether the crystal can be so doped or so heated isn't calculated.", "The remaining notes are on the crystal's structure and ground state.", "Without spin–orbit coupling, a narrow gap in r²SCAN+rVV10 of a compound of Sb, Te, Hg or Tl can be too wide as well as too narrow.", "With spin–orbit coupling a gap in r²SCAN+rVV10 is usually too narrow, so it needn't be nearer the real one than the gap without."], "caution": "Some of these results are doubtful; see the notes after them.", "values": {"net_doping_per_cm3": [1e+18, 1e+19, 1e+20, 1e+21], "seebeck_coefficient_microvolt_per_K": {"300 K": [374, 189, 61, null], "600 K": [421, 278, 114, null], "900 K": [-12, 285, 161, null]}, "seebeck_coefficient_with_scattering_by_density_of_states_microvolt_per_K": {"300 K": [311, 134, 29, null], "600 K": [364, 216, 62, null], "900 K": [71, 235, 94, null]}, "seebeck_coefficient_by_axis_microvolt_per_K": {"a": {"300 K": [380, 197, 73, null], "600 K": [304, 298, 142, null], "900 K": [-312, 207, 202, null]}, "c": {"300 K": [372, 187, 57, null], "600 K": [463, 272, 104, null], "900 K": [417, 319, 142, null]}}, "conductivity_over_relaxation_time_1e18_per_ohm_m_s": {"300 K": [0.1, 0.98, 7.7, null], "600 K": [0.093, 0.85, 7.2, null], "900 K": [0.36, 0.81, 6.5, null]}, "conductivity_over_relaxation_time_by_axis_1e18_per_ohm_m_s": {"a": {"300 K": [0.033, 0.31, 2.9, null], "600 K": [0.036, 0.3, 2.9, null], "900 K": [0.32, 0.37, 3.0, null]}, "c": {"300 K": [0.24, 2.3, 17, null], "600 K": [0.21, 1.9, 16, null], "900 K": [0.44, 1.7, 14, null]}}, "undoped_seebeck_coefficient_microvolt_per_K": {"300 K": -244, "600 K": -147, "900 K": -115}, "undoped_seebeck_coefficient_with_scattering_by_density_of_states_microvolt_per_K": {"300 K": -302, "600 K": -99, "900 K": -4}, "undoped_seebeck_coefficient_by_axis_microvolt_per_K": {"a": {"300 K": -807, "600 K": -493, "900 K": -376}, "c": {"300 K": 1030, "600 K": 590, "900 K": 426}}, "undoped_conductivity_over_relaxation_time_1e18_per_ohm_m_s": {"300 K": 9.1e-05, "600 K": 0.036, "900 K": 0.36}, "undoped_conductivity_over_relaxation_time_by_axis_1e18_per_ohm_m_s": {"a": {"300 K": 9.4e-05, "600 K": 0.036, "900 K": 0.36}, "c": {"300 K": 8.4e-05, "600 K": 0.034, "900 K": 0.35}}, "undoped_carriers_of_each_sign_per_cm3": {"300 K": 330000000000000.0, "600 K": 1.7e+17, "900 K": 2.1e+18}, "fermi_level_below_the_valence_band_top_eV": {"300 K": [-0.05, 0.02, 0.16, null], "600 K": [-0.16, -0.03, 0.14, null], "900 K": [-0.22, -0.11, 0.11, null]}, "conductivity_mass_in_electron_masses": {"300 K": [0.27, 0.29, 0.37, null], "600 K": [0.32, 0.33, 0.39, null], "900 K": [0.38, 0.38, 0.43, null]}, "seebeck_mass_in_electron_masses": {"300 K": [0.39, 0.41, 0.44, null], "600 K": [0.42, 0.43, 0.46, null], "900 K": [0.46, 0.46, 0.49, null]}, "highest_power_factor_over_relaxation_time_1e10_W_per_m_K2_s": {"300 K": 3.8, "600 K": 9.7, "900 K": 17}, "doping_at_that_power_factor_per_cm3": {"300 K": 2e+19, "600 K": 6e+19, "900 K": 2e+20}, "seebeck_coefficient_at_that_power_factor_microvolt_per_K": {"300 K": 137, "600 K": 144, "900 K": 133}, "gap_of_these_bands_eV": 0.51}, "structure": {"cell": {"a": 4.104, "c": 36.788}, "sites": [["In", "6c", 0, 0, 0.2463], ["Si", "6c", 0, 0, 0.1761], ["Te", "6c", 0, 0, 0.3799]], "relaxed_in": "r²SCAN+rVV10", "starting_structure": "a guess, made by putting other elements into a structure that a learned potential had relaxed, and scaling its cell"}, "ground_state": {"method": "r²SCAN+rVV10", "program": "dft", "energy_above_hull_meV_per_atom": 100, "magnetic_order": "none"}, "notes_on_the_results": {"notes": ["The undoped crystal's own electrons and holes change the coefficient by 10 μV/K or more up to 10¹⁸ per cm³ at 600 K and up to 10¹⁹ at 900 K, and the second set's often at heavier doping and lower temperature too. Those values, of which some even have their sign reversed, hang on the gap, and on giving electrons and holes the same relaxation time. r²SCAN usually makes a gap too narrow. HSE06 gives these bands a gap of 0.78 eV.", "The bands have a gap of 0.51 eV, against a gap of 0.62 eV without spin–orbit coupling.", "Within 0.3 eV of their top, the valence bands have maxima at the zone-boundary point k = (0, 0, 1.5) (one valley). Here k is in the reciprocal axes of the conventional cell. Valleys with a barrier of under 15 meV between them count as one.", "A null Seebeck coefficient at one doping is where the Fermi level would lie over 0.5 eV beyond the gap, which wasn't calculated.", "The remaining notes are on the crystal's structure and ground state.", "The crystal's relaxation moved far from the starting structure."]}, "run_times": {"this_property": ["r²SCAN single point, 2 runs (6 atoms): 5 s (256 k-points) and 7 s (64 k-points) on 4 vCPUs (AMD EPYC).", "r²SCAN single point with band energies, 2 runs (6 atoms, 128 k-points): 5 s (bands at 3 k-points) and 8 s (bands at 89 k-points) on 4 vCPUs (AMD EPYC).", "r²SCAN+SOC single point with band energies, 4 runs (6 atoms, 98 k-points): from 6 s (bands at 30 k-points) to 20 s (bands at 155 k-points) on 16 vCPUs (AMD EPYC), summing to 50 s.", "BoltzTraP2, band interpolation and Boltzmann transport (6 atoms, 8 bands, 333 irreducible k-points): 15 s on 4 vCPUs (AMD EPYC).", "BoltzTraP2, band interpolation and search for valleys (6 atoms, 8 bands, 333 irreducible k-points): 11 s on 4 vCPUs (AMD EPYC).", "Together these used 17 vCPU-minutes."]}}